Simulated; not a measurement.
{"title": "Ordered monolayers of R–COOH (R = undec-10-enyl) on bare Ru(0001)", "method": "Plane-wave PAW DFT in VASP 6.6.1, at 0 K with no vibrations. rev-vdW-DF2 relaxed the structures, and r²SCAN+rVV10, optB88-vdW and BEEF-vdW are single points on those. The three vdW-DFs use VASP's recommended PAW datasets at 500 eV, and r²SCAN+rVV10 harder ones at 600 eV. The single points have real-space projectors, a dipole correction and on a metal a finer mesh of k-points than the relaxations. Smearing is Gaussian, of 0.15 eV on a metal and otherwise 0.03, and energies are extrapolated to none. At each density, rigid molecules with extended chains were packed from random starts, the learned potential PET-MAD-S with D3 relaxed and varied the best of those, and DFT relaxed the lowest few. The free molecule is the lowest of up to four conformers, with its chain extended.", "known_errors": "This kind of calculation missed our marks against measured monolayers, each of which was compared at its measured density, or else at the one with the lowest energy per molecule. For 33 layers the change of work function was off by 0.5 to 0.6 eV (69 to 87%, by the functional), mostly too negative, which is about as poor as guessing one value. Only 8 of those were measured from a clean face, and there rev-vdW-DF2 was off by 0.4 eV (56%). The tilts of 22 were off by 23° (109%), mostly too large. The thicknesses of 13 were off by 18%, and the densities of 18 by 19%, both mostly too small. The energies are unchecked. A second, harder search of 55 random layers found a packing over 0.1 eV lower for 3 of them, by up to 0.3 eV (16%). It moved their changes of work function, which depend strongly on the packing, by about 0.14 eV (12%) on average, and by up to 1.6 eV. Finer k-points moved 16 layers' energies by at most 0.02 eV (0.3% on average). The layer is a perfect crystal with at most three molecules in its cell, on a flat face. So small a cell can space the heads unevenly, which overstates a layer's crowding. A real layer has disordered chains, domains and pinholes, and may rebuild the face, as thiolates do on Cu, Ag and Au by binding adatoms. The search started from the stated form of the head, with acidic protons free to move, so another form may be lower. No barrier to forming the layer, or to its falling apart, was calculated. The energies leave out the entropy that a gas loses on binding, and any solvent, so they don't by themselves say which density forms. ", "face": {"name": "bare Ru(0001)", "made": "The slab was cut from the bulk crystal, with 4 atomic layers. The lowest 2 are held at the bulk's places. It keeps the lattice constants of r²SCAN+rVV10, and was relaxed again in each layer's own cell."}, "molecule": {"formula": "C₁₂H₂₂O₂", "smiles": "OC(=O)CCCCCCCCCC=C", "R": "undec-10-enyl"}, "equation": "R–COOH → RCOO* + ½ H₂", "notation": "* marks what is on the face, and a negative energy is downhill from the clean face and the gas. A tilt is from the face's normal, and the thickness runs from the clean face's highest atom to each molecule's highest, both other than H, and is averaged over the cell's molecules. The change of work function is that of the vacuum level over the face, against that under the slab.", "layers": [{"molecules_per_nm²": 5.29, "area_per_molecule_Å²": 18.9, "molecules_in_the_cell": 1, "k_points": "10×10", "energy_of_the_equation_per_molecule_eV": {"rev-vdW-DF2": -2.07, "r²SCAN+rVV10": -2.23, "optB88-vdW": -2.51, "BEEF-vdW": -1.72}, "energy_per_area_in_rev-vdW-DF2_eV_per_nm²": -11.0, "change_of_work_function_eV": {"rev-vdW-DF2": -1.53, "r²SCAN+rVV10": -1.51, "optB88-vdW": -1.47, "BEEF-vdW": -1.32}, "work_function_of_the_clean_slab_eV": {"rev-vdW-DF2": 5.35, "r²SCAN+rVV10": 5.16, "optB88-vdW": 5.31, "BEEF-vdW": 5.23}, "tilt_of_each_tail_degrees": [8], "thickness_Å": 16.4, "gauche_bonds_within_the_cell's_tails": 0, "each_molecule's_bonds_to_the_face_Å": ["O–Ru 2.10, O–Ru 2.11"], "packings_relaxed_with_the_potential": 58, "DFT's_other_packings_above_it_eV_per_molecule": [0.0, 0.03]}, {"molecules_per_nm²": 4.54, "area_per_molecule_Å²": 22.0, "molecules_in_the_cell": 2, "k_points": "5×9", "energy_of_the_equation_per_molecule_eV": {"rev-vdW-DF2": -2.15, "r²SCAN+rVV10": -2.34, "optB88-vdW": -2.6, "BEEF-vdW": -1.62}, "energy_per_area_in_rev-vdW-DF2_eV_per_nm²": -9.8, "change_of_work_function_eV": {"rev-vdW-DF2": -1.44, "r²SCAN+rVV10": -1.44, "optB88-vdW": -1.39, "BEEF-vdW": -1.25}, "work_function_of_the_clean_slab_eV": {"rev-vdW-DF2": 5.34, "r²SCAN+rVV10": 5.16, "optB88-vdW": 5.32, "BEEF-vdW": 5.23}, "tilt_of_each_tail_degrees": [39, 42], "thickness_Å": 13.6, "gauche_bonds_within_the_cell's_tails": 0, "each_molecule's_bonds_to_the_face_Å": ["O–Ru 2.11, O–Ru 2.11", "O–Ru 2.07, O–Ru 2.11"], "packings_relaxed_with_the_potential": 80, "DFT's_other_packings_above_it_eV_per_molecule": [0.02, 0.16]}, {"molecules_per_nm²": 3.97, "area_per_molecule_Å²": 25.2, "molecules_in_the_cell": 1, "k_points": "8×9", "energy_of_the_equation_per_molecule_eV": {"rev-vdW-DF2": -2.1, "r²SCAN+rVV10": -2.24, "optB88-vdW": -2.53, "BEEF-vdW": -1.73}, "energy_per_area_in_rev-vdW-DF2_eV_per_nm²": -8.3, "change_of_work_function_eV": {"rev-vdW-DF2": -1.4, "r²SCAN+rVV10": -1.42, "optB88-vdW": -1.35, "BEEF-vdW": -1.22}, "work_function_of_the_clean_slab_eV": {"rev-vdW-DF2": 5.34, "r²SCAN+rVV10": 5.17, "optB88-vdW": 5.32, "BEEF-vdW": 5.23}, "tilt_of_each_tail_degrees": [45], "thickness_Å": 13.0, "gauche_bonds_within_the_cell's_tails": 0, "each_molecule's_bonds_to_the_face_Å": ["O–Ru 2.09, O–Ru 2.11"], "packings_relaxed_with_the_potential": 80, "DFT's_other_packings_above_it_eV_per_molecule": [0.04, 0.06]}], "between_the_densities": {"molecules_per_nm²_with_the_lowest_energy_per_molecule": {"rev-vdW-DF2": 4.54, "r²SCAN+rVV10": 4.54, "optB88-vdW": 4.54, "BEEF-vdW": 3.97}, "one_density_is_within_0.05_eV_of_the_lowest_in_every_method": false, "energy_of_each_added_molecule_eV": {"from 3.97 to 4.54 per nm²": {"rev-vdW-DF2": -2.5, "r²SCAN+rVV10": -3.0, "optB88-vdW": -3.1, "BEEF-vdW": -0.9}, "from 4.54 to 5.29 per nm²": {"rev-vdW-DF2": -1.6, "r²SCAN+rVV10": -1.5, "optB88-vdW": -2.0, "BEEF-vdW": -2.3}}, "note": "An added molecule's energy is a small difference between two layers, which magnifies their errors several times."}, "structure_of_one_layer": {"molecules_per_nm²": 4.54, "cell_Å": [[-9.44, 2.336, 0.0], [0.0, -4.671, 0.0], [0.0, 0.0, 42.0]], "atoms_Å": ["Ru -6.74 -0.78 1.00 held", "Ru -5.39 -1.56 3.13 held", "Ru -6.74 -0.78 5.27", "Ru -5.40 -1.58 7.35", "Ru -8.09 1.56 1.00 held", "Ru -6.74 0.78 3.13 held", "Ru -8.09 1.55 5.27", "Ru -6.77 0.76 7.31", "Ru -4.05 -0.78 1.00 held", "Ru -2.70 -1.56 3.13 held", "Ru -4.04 -0.79 5.27", "Ru -2.69 -1.57 7.31", "Ru -5.39 -3.11 1.00 held", "Ru -4.05 0.78 3.13 held", "Ru -5.39 -3.12 5.27", "Ru -4.05 0.78 7.33", "Ru -1.35 -0.78 1.00 held", "Ru 0.00 -1.56 3.13 held", "Ru -1.34 -0.78 5.29", "Ru 0.01 -1.56 7.38", "Ru -2.70 -3.11 1.00 held", "Ru -1.35 -3.89 3.13 held", "Ru -2.69 -3.12 5.28", "Ru -1.34 -3.91 7.37", "Ru 0.00 -3.11 1.00 held", "Ru -8.09 -1.56 3.13 held", "Ru 0.00 -3.12 5.28", "Ru -8.06 -1.56 7.31", "O -0.10 -1.37 9.48", "C -0.69 -0.39 10.07", "O -1.27 0.57 9.47", "C -0.71 -0.42 11.58", "C -1.90 -1.23 12.13", "C -1.80 -1.42 13.66", "C -2.93 -2.28 14.24", "C -2.79 -2.58 15.74", "C -3.92 -3.48 16.26", "C -3.78 -3.86 17.73", "C -4.92 -4.74 18.23", "C -4.78 -5.14 19.71", "C -5.91 -6.00 20.18", "C -6.73 -5.71 21.19", "H -0.74 0.62 11.96", "H 0.23 -0.88 11.92", "H -1.91 -2.22 11.63", "H -2.84 -0.73 11.86", "H -0.83 -1.90 13.90", "H -1.78 -0.43 14.16", "H -3.90 -1.79 14.06", "H -2.97 -3.24 13.69", "H -2.77 -1.64 16.32", "H -1.82 -3.08 15.92", "H -3.96 -4.40 15.64", "H -4.89 -2.97 16.10", "H -3.71 -2.95 18.35", "H -2.82 -4.40 17.89", "H -4.99 -5.66 17.61", "H -5.89 -4.22 18.09", "H -4.72 -4.23 20.33", "H -3.82 -5.67 19.83", "H -6.06 -6.94 19.63", "H -6.62 -4.78 21.77", "H -7.54 -6.38 21.49", "O -5.35 -1.81 9.45", "C -4.80 -2.81 10.01", "O -4.16 -3.74 9.40", "C -4.96 -2.99 11.48", "C -6.17 -3.91 11.78", "C -6.18 -4.30 13.25", "C -7.32 -5.24 13.65", "C -7.21 -5.64 15.12", "C -8.33 -6.57 15.60", "C -8.17 -6.96 17.06", "C -9.29 -7.87 17.57", "C -9.10 -8.29 19.04", "C -10.17 -9.23 19.51", "C -10.90 -9.07 20.62", "H -5.09 -2.02 11.98", "H -4.05 -3.47 11.87", "H -6.10 -4.81 11.14", "H -7.10 -3.39 11.49", "H -5.21 -4.79 13.49", "H -6.22 -3.39 13.88", "H -8.29 -4.74 13.46", "H -7.31 -6.14 13.01", "H -7.20 -4.73 15.75", "H -6.23 -6.13 15.29", "H -8.36 -7.48 14.97", "H -9.31 -6.07 15.45", "H -8.12 -6.05 17.69", "H -7.20 -7.47 17.20", "H -9.34 -8.78 16.94", "H -10.26 -7.36 17.45", "H -9.06 -7.40 19.69", "H -8.12 -8.80 19.14", "H -10.35 -10.11 18.88", "H -10.76 -8.21 21.28", "H -11.66 -9.80 20.91"]}, "run_times": ["rev-vdW-DF2 relaxation of a molecule in VASP, with the learned potential PET-MAD-S choosing the steps, 4 runs (36 atoms): 355 to 685 s each on 32 vCPUs (AMD EPYC, Intel Xeon).", "single points of a molecule in VASP, in rev-vdW-DF2, optB88-vdW, BEEF-vdW (36 atoms): 365 s on 32 vCPUs (AMD EPYC).", "single points of a molecule in VASP, in r²SCAN+rVV10 (36 atoms): 386 s on 32 vCPUs (AMD EPYC).", "rev-vdW-DF2 relaxation of a molecule in VASP, with the learned potential PET-MAD-S choosing the steps (2 atoms): 160 s on 8 vCPUs (AMD EPYC).", "single points of a molecule in VASP, in rev-vdW-DF2, optB88-vdW, BEEF-vdW (2 atoms): 206 s on 8 vCPUs (AMD EPYC).", "single points of a molecule in VASP, in r²SCAN+rVV10 (2 atoms): 183 s on 8 vCPUs (AMD EPYC).", "search over packings with the learned potential PET-MAD-S and D3, 2 runs (47 to 51 atoms): 252 to 296 s each on 16 vCPUs (AMD EPYC, Intel Xeon).", "rev-vdW-DF2 relaxation in VASP, with the learned potential PET-MAD-S choosing the steps, 11 runs (12 to 47 atoms): 468 to 3,980 s each on 16 vCPUs (AMD EPYC, Intel Xeon).", "single points in VASP, in rev-vdW-DF2, optB88-vdW, BEEF-vdW, 6 runs (12 to 47 atoms): 1,939 to 7,109 s each on 16 vCPUs (AMD EPYC).", "single points in VASP, in r²SCAN+rVV10, 6 runs (12 to 98 atoms): 1,396 to 7,276 s each on 32 vCPUs (AMD EPYC, Intel Xeon).", "single points in VASP, in rev-vdW-DF2, with spin (47 atoms): 1,388 s on 16 vCPUs (AMD EPYC).", "search over packings with the learned potential PET-MAD-S and D3 (98 atoms): 700 s on 32 vCPUs (AMD EPYC).", "rev-vdW-DF2 relaxation in VASP, with the learned potential PET-MAD-S choosing the steps, 6 runs (51 to 98 atoms): 778 to 9,164 s each on 32 vCPUs (AMD EPYC, Intel Xeon).", "single points in VASP, in rev-vdW-DF2, optB88-vdW, BEEF-vdW, 4 runs (51 to 98 atoms): 2,283 to 3,921 s each on 32 vCPUs (AMD EPYC, Intel Xeon).", "single points in VASP, in rev-vdW-DF2, with spin, 2 runs (51 to 98 atoms): 489 to 2,215 s each on 32 vCPUs (AMD EPYC, Intel Xeon)."]}